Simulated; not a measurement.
{"formula": "Cs3Au2O4", "space_group": "C2", "property": "effective masses", "method": {"name": "r²SCAN without spin–orbit coupling or phonons, as the bare bands' conductivity masses, averaged over each edge's carriers at 300 K", "program": "The DFT code and BoltzTraP2 26.3.1"}, "notes": ["A carrier's mass is the harmonic mean over directions.", "The distance to the next band is the least at one k-point, among the states within 0.1 eV of the edge.", "A density-of-states mass gives the effective density of states at 300 K, and can lie under the conductivity mass where a band isn't parabolic.", "Spin–orbit coupling on its heavy atoms can change the masses markedly.", "Values are capped at 50 mₑ. A heavier mass is only rough, and the interpolation's noise can make it far too light.", "Coordinates of k are in the reciprocal axes of the conventional cell.", "The remaining notes are on the crystal's structure and ground state.", "In our tests on compounds of Rh, Ir, Pd, Pt or Au with oxygen or a halogen, the gap in r²SCAN was typically 30 to 50% narrower than HSE06's, which may itself be too wide."], "caution": "Some of these results are doubtful; see the notes after them.", "values": {"electron_mass_mₑ": 7.8, "electron_masses_by_direction_mₑ": {"at 9° from [10−1]": 4.5, "at 25° from [101]": 6.3, "along b": "over 50"}, "electron_density_of_states_mass_mₑ": 9.1, "effective_density_of_conduction_states_at_300_K_per_cm3": 6.9e+20, "conduction_bottom_at": "near k = (0.52, 0, −0.5)", "distance_to_the_next_conduction_band_eV": 0.36, "hole_mass_mₑ": 6.5, "hole_masses_by_direction_mₑ": {"along b": 4.1, "at 7° from the normal to the bc plane": 6.8, "at 7° from c": 14}, "hole_density_of_states_mass_mₑ": 4.4, "effective_density_of_valence_states_at_300_K_per_cm3": 2.3e+20, "valence_top_at": "Γ", "distance_to_the_next_valence_band_eV": 0.02}, "structure": {"cell": {"a": 6.698, "b": 10.364, "c": 12.478, "beta": 95.93}, "sites": [["Cs", "2a", 0, 0, 0], ["Cs", "2b", 0, 0.3936, 0.5], ["Cs", "4c", 0.0531, 0.0336, 0.6697], ["Cs", "4c", 0.0666, 0.3434, 0.8223], ["Au", "2a", 0, 0.6296, 0], ["Au", "2b", 0, 0.75, 0.5], ["Au", "4c", 0.0618, 0.6826, 0.737], ["O", "4c", 0.121, 0.6254, 0.1547], ["O", "4c", 0.1667, 0.7537, 0.3735], ["O", "4c", 0.2048, 0.1133, 0.1754], ["O", "4c", 0.2278, 0.7461, 0.6191]], "relaxed_in": "r²SCAN", "starting_structure": "a guess, made by putting other elements into another crystal's structure, and relaxing or resizing it with learned potentials"}, "ground_state": {"method": "r²SCAN", "program": "dft", "energy_above_hull_meV_per_atom": 0, "magnetic_order": "none"}, "notes_on_the_results": {"notes": ["Electrons, whose edge lies at a point near k = (0.52, 0, −0.5): 4.53 mₑ at 9° from [10−1], 6.29 at 25° from [101] and 320 along b, with a harmonic mean of 7.83. Their density-of-states mass, with all bands and valleys, is 9.15 mₑ. At the edge's own wavevector, the next band lies 0.55 eV higher. Among the states within 0.1 eV of the edge, that vertical distance falls to about 0.36 eV.", "With spin–orbit coupling the valence top is at a point near k = (0.11, 0, −0.17), so the holes' masses may differ from these.", "The gap of these bands, 1.66 eV, is well under HSE06's with spin–orbit coupling, 2.87, so their edges may be other states than the real ones, or have other shapes."], "on_the_method": {"known_error": "We have no test on bands as narrow as its electrons' and holes', whose masses depend strongly on the functional, and whose real carriers often hop as small polarons."}}, "run_times": {"this_property": ["r²SCAN single point with band energies, 4 runs (18 atoms, 24 k-points): from 10 s (bands at 44 k-points) to 98 s (bands at 320 k-points) on 16 vCPUs, summing to 3.4 min.", "r²SCAN single point with band energies (18 atoms, 24 k-points, bands at 1 k-point): 20 s on 4 vCPUs (Intel Xeon).", "BoltzTraP2, band interpolation and Boltzmann transport (18 atoms, 7 bands, 258 irreducible k-points): 4 s on 4 vCPUs (Intel Xeon).", "Together these used 55 vCPU-minutes."]}}